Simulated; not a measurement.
{"formula": "Ag5MgSbO6", "space_group": "P-31c", "property": "infrared spectrum", "method": {"name": "r²SCAN, from the harmonic vibrations at Γ and the Born charges", "program": "dft", "known_error": "In our tests of r²SCAN on 200 measured infrared and Raman lines of 41 crystals, half of the frequencies were within 1.6% and nine in ten within 7%, soft ones worst, but no intensity was compared with a measurement."}, "notes": ["By symmetry, the optical modes are 4A1g + 10Eg, seen in Raman spectra alone; 8A2u + 15Eu, seen in infrared spectra alone; and 7A1u + 6A2g, seen in neither.", "Only a few kinds of bond are examined in naming a mode's motion, so it may also stretch others.", "The lines are at their harmonic, transverse frequencies. Stability away from Γ wasn't calculated. Intensities are areas, averaged over directions and for a mole of the formula as it's written. A relative one has the largest as 100, and is null where symmetry forbids the line. Brackets give the direction of the field that is absorbed. Only the main shares of the kinetic energy are given.", "The values leave out spin–orbit coupling.", "The remaining notes are on the crystal's structure and ground state.", "r²SCAN puts Cu's and Ag's filled d levels too high, so such a compound's gap is typically 0.8 to 1.5 eV too narrow, and can close."], "caution": "Some of these results are doubtful; see the notes after them.", "values": {"infrared_active_lines": 23, "strongest_line_cm-1": 371, "its_intensity_km_per_mol": 1703, "total_intensity_km_per_mol": 6914, "highest_polar_longitudinal_frequency_cm-1": 637, "lines": [{"frequency_cm-1": 35, "symmetry": "Eg", "relative_intensity": null, "raman_active": true, "kinetic_energy": "Ag 46%, Sb 28%, O 21%"}, {"frequency_cm-1": 41, "symmetry": "A2u (∥ c)", "relative_intensity": 1, "raman_active": false, "kinetic_energy": "Ag 89%"}, {"frequency_cm-1": 43, "symmetry": "A1u", "relative_intensity": null, "raman_active": false, "kinetic_energy": "Ag 100%"}, {"frequency_cm-1": 49, "symmetry": "A2u (∥ c)", "relative_intensity": 0, "raman_active": false, "kinetic_energy": "Ag 99%"}, {"frequency_cm-1": 51, "symmetry": "Eu (⊥ c)", "relative_intensity": 0, "raman_active": false, "kinetic_energy": "Ag 97%"}, {"frequency_cm-1": 51, "symmetry": "A1u", "relative_intensity": null, "raman_active": false, "kinetic_energy": "Ag 99%"}, {"frequency_cm-1": 77, "symmetry": "Eu (⊥ c)", "relative_intensity": 0, "raman_active": false, "kinetic_energy": "Ag 85%"}, {"frequency_cm-1": 86, "symmetry": "Eu (⊥ c)", "relative_intensity": 0, "raman_active": false, "kinetic_energy": "Ag 94%"}, {"frequency_cm-1": 90, "symmetry": "Eg", "relative_intensity": null, "raman_active": true, "kinetic_energy": "Ag 96%"}, {"frequency_cm-1": 93, "symmetry": "A2g", "relative_intensity": null, "raman_active": false, "kinetic_energy": "Ag 99%"}, {"frequency_cm-1": 95, "symmetry": "A1g", "relative_intensity": null, "raman_active": true, "kinetic_energy": "Ag 100%"}, {"frequency_cm-1": 112, "symmetry": "Eu (⊥ c)", "relative_intensity": 0, "raman_active": false, "kinetic_energy": "Ag 89%"}, {"frequency_cm-1": 120, "symmetry": "Eu (⊥ c)", "relative_intensity": 0, "raman_active": false, "kinetic_energy": "Ag 94%"}, {"frequency_cm-1": 128, "symmetry": "Eu (⊥ c)", "relative_intensity": 1, "raman_active": false, "kinetic_energy": "Ag 64%, Sb 23%"}, {"frequency_cm-1": 131, "symmetry": "Eg", "relative_intensity": null, "raman_active": true, "kinetic_energy": "Ag 52%, Sb 29%"}, {"frequency_cm-1": 140, "symmetry": "Eu (⊥ c)", "relative_intensity": 0, "raman_active": false, "kinetic_energy": "Ag 95%"}, {"frequency_cm-1": 149, "symmetry": "Eu (⊥ c)", "relative_intensity": 6, "raman_active": false, "kinetic_energy": "Ag 74%"}, {"frequency_cm-1": 152, "symmetry": "A1u", "relative_intensity": null, "raman_active": false, "kinetic_energy": "Ag 89%"}, {"frequency_cm-1": 179, "symmetry": "A2u (∥ c)", "relative_intensity": 0, "raman_active": false, "kinetic_energy": "Ag 87%"}, {"frequency_cm-1": 187, "symmetry": "A1u", "relative_intensity": null, "raman_active": false, "kinetic_energy": "Ag 99%"}, {"frequency_cm-1": 196, "symmetry": "A2g", "relative_intensity": null, "raman_active": false, "kinetic_energy": "Sb 86%"}, {"frequency_cm-1": 221, "symmetry": "A2u (∥ c)", "relative_intensity": 0, "raman_active": false, "kinetic_energy": "Sb 44%, Mg 33%, Ag 19%"}, {"frequency_cm-1": 248, "symmetry": "A2g", "relative_intensity": null, "raman_active": false, "kinetic_energy": "Mg 75%, O 23%"}, {"frequency_cm-1": 286, "symmetry": "A2u (∥ c)", "relative_intensity": 0, "raman_active": false, "kinetic_energy": "Mg 33%, O 31%, Ag 21%"}, {"frequency_cm-1": 286, "symmetry": "Eg", "relative_intensity": null, "raman_active": true, "kinetic_energy": "O 96%", "motion": "stretches Ag–O"}, {"frequency_cm-1": 314, "symmetry": "Eu (⊥ c)", "relative_intensity": 0, "raman_active": false, "kinetic_energy": "Mg 68%, Sb 20%"}, {"frequency_cm-1": 314, "symmetry": "Eg", "relative_intensity": null, "raman_active": true, "kinetic_energy": "Mg 69%, Sb 20%"}, {"frequency_cm-1": 324, "symmetry": "Eu (⊥ c)", "relative_intensity": 9, "raman_active": false, "kinetic_energy": "O 86%", "motion": "stretches Ag–O"}, {"frequency_cm-1": 326, "symmetry": "A2g", "relative_intensity": null, "raman_active": false, "kinetic_energy": "O 93%", "motion": "stretches Ag–O"}, {"frequency_cm-1": 343, "symmetry": "A2u (∥ c)", "relative_intensity": 7, "raman_active": false, "kinetic_energy": "O 70%, Mg 19%", "motion": "stretches Ag–O"}, {"frequency_cm-1": 352, "symmetry": "Eg", "relative_intensity": null, "raman_active": true, "kinetic_energy": "O 85%", "motion": "stretches Ag–O"}, {"frequency_cm-1": 354, "symmetry": "A1g", "relative_intensity": null, "raman_active": true, "kinetic_energy": "O 100%", "motion": "stretches Ag–O"}, {"frequency_cm-1": 371, "symmetry": "Eu (⊥ c)", "relative_intensity": 100, "raman_active": false, "kinetic_energy": "O 76%", "motion": "stretches Ag–O"}, {"frequency_cm-1": 375, "symmetry": "A1u", "relative_intensity": null, "raman_active": false, "kinetic_energy": "O 94%", "motion": "stretches Ag–O"}, {"frequency_cm-1": 378, "symmetry": "Eg", "relative_intensity": null, "raman_active": true, "kinetic_energy": "O 81%", "motion": "stretches Ag–O"}, {"frequency_cm-1": 420, "symmetry": "Eu (⊥ c)", "relative_intensity": 74, "raman_active": false, "kinetic_energy": "O 78%", "motion": "stretches Ag–O"}, {"frequency_cm-1": 437, "symmetry": "Eg", "relative_intensity": null, "raman_active": true, "kinetic_energy": "O 93%"}, {"frequency_cm-1": 456, "symmetry": "A2u (∥ c)", "relative_intensity": 86, "raman_active": false, "kinetic_energy": "O 83%", "motion": "stretches Ag–O"}, {"frequency_cm-1": 457, "symmetry": "Eu (⊥ c)", "relative_intensity": 5, "raman_active": false, "kinetic_energy": "O 95%", "motion": "stretches Ag–O"}, {"frequency_cm-1": 463, "symmetry": "Eg", "relative_intensity": null, "raman_active": true, "kinetic_energy": "O 100%", "motion": "stretches Sb–O"}, {"frequency_cm-1": 469, "symmetry": "A2g", "relative_intensity": null, "raman_active": false, "kinetic_energy": "O 89%"}, {"frequency_cm-1": 491, "symmetry": "A1g", "relative_intensity": null, "raman_active": true, "kinetic_energy": "O 100%"}, {"frequency_cm-1": 499, "symmetry": "Eu (⊥ c)", "relative_intensity": 1, "raman_active": false, "kinetic_energy": "O 94%", "motion": "stretches Ag–O and Sb–O"}, {"frequency_cm-1": 511, "symmetry": "A1u", "relative_intensity": null, "raman_active": false, "kinetic_energy": "O 97%"}, {"frequency_cm-1": 549, "symmetry": "A2u (∥ c)", "relative_intensity": 90, "raman_active": false, "kinetic_energy": "O 91%", "motion": "stretches Sb–O"}, {"frequency_cm-1": 581, "symmetry": "Eg", "relative_intensity": null, "raman_active": true, "kinetic_energy": "O 97%", "motion": "stretches Sb–O and Ag–O"}, {"frequency_cm-1": 606, "symmetry": "Eu (⊥ c)", "relative_intensity": 22, "raman_active": false, "kinetic_energy": "O 95%", "motion": "stretches Ag–O and Sb–O"}, {"frequency_cm-1": 619, "symmetry": "A2g", "relative_intensity": null, "raman_active": false, "kinetic_energy": "O 83%", "motion": "stretches Sb–O"}, {"frequency_cm-1": 635, "symmetry": "A1g", "relative_intensity": null, "raman_active": true, "kinetic_energy": "O 100%", "motion": "stretches Sb–O and Ag–O"}, {"frequency_cm-1": 654, "symmetry": "A1u", "relative_intensity": null, "raman_active": false, "kinetic_energy": "O 97%", "motion": "stretches Ag–O and Sb–O"}]}, "structure": {"cell": {"a": 5.649, "c": 12.541}, "sites": [["Ag", "4e", 0, 0, 0.1146], ["Ag", "6g", 0.5, 0, 0], ["Mg", "2c", "1/3", "2/3", 0.25], ["Sb", "2d", "2/3", "1/3", 0.25], ["O", "12i", 0.0147, 0.3981, 0.6615]], "relaxed_in": "r²SCAN", "starting_structure": "a guess, made by putting other elements into another crystal's structure, and relaxing or resizing it with learned potentials"}, "ground_state": {"method": "r²SCAN", "program": "dft", "energy_above_hull_meV_per_atom": 0, "magnetic_order": "none"}, "notes_on_the_results": {"notes": ["The second strongest line, at 549 cm⁻¹, is 90% as strong as the strongest, so a small error could make them change places.", "The Born charges, as means over directions and each element's atoms, are 1.12 for Ag, 2.34 for Mg, 5.02 for Sb and −2.16 for O. A line's dipole needn't follow from the mean Born charges, since their principal values run from 0.38 to 1.77 for Ag, from 4.34 to 6.37 for Sb and from −2.85 to −1.58 for O.", "The remaining notes are on the crystal's structure and ground state.", "The ground state's band edges weren't searched for again with spin–orbit coupling, so its gap with that may be too wide."]}, "run_times": {"this_property": ["r²SCAN DFPT Γ-point phonons, permittivity and Born charges with their ground state (26 atoms, 147 k-points, further k-points of its own for the field's response): 7.3 min on 16 vCPUs (Intel Xeon)."]}}